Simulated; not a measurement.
{"property": "energy of a planar fault", "host": "TiN", "host_structure": "rock-salt", "fault": "coherent twin boundary through the anions on (1 1 1)", "series": ["The coherent twin boundary through the anions on (1 1 1) in rock-salt crystals", "Planar faults in rock-salt TiN"], "definition": "The energy is the excess over the perfect crystal, for each unit of the fault's area. The crystal is mirrored across the boundary.", "method": "r²SCAN, with plane waves and PAW, in a periodic cell of 28 atoms with no vacuum, and two boundaries in its 34 Å. The learned potential PET-MAD relaxed 4 shaken starts, and 4 in cells doubled in the plane. r²SCAN relaxed the ideal structure, the potential's lowest and a shake of the best, with the atoms and the cell's third vector free. No atom was added or removed. The plane waves faded out smoothly about a cutoff of 510 eV, with Gaussian smearing of 0.2 eV, and energies are taken to zero width. It was relaxed on 14×14×2 k-points, and its energy is on 27×27×3. The DFT code's search for lower electronic states ran on each final structure, and included magnetic ones. PBEsol, RPBE and LDA repeated it as single points on r²SCAN's structures, at 480, 480 and 480 eV. The structures were scaled by 0.993 for PBEsol, 1.010 for RPBE and 0.986 for LDA, which brings the pure host to that functional's own volume. There is no spin–orbit coupling, and no vibration or temperature. Neighbours are listed out to 2.58 Å, or to 1.22 times the nearest one's distance if that is more.", "known_errors": "Boundaries of this sort haven't been checked against measurements. Cells half as long again moved 14 faults' energies by 1.2 mJ/m² (0.5%) on average, and at most by 9 (2.5%). A search with about three times the starts changed none of 19 boundaries drawn at random. A metal's expansion is an estimate, corrected by the finer mesh's stress and a guessed stiffness, and can differ by 0.05 Å from its relaxed structure's.", "fault_energy_mJ_per_m2": {"r2SCAN": 673, "PBEsol": 698, "RPBE": 597, "LDA": 734}, "agreement": "The methods agree on the sign. They span 137, or 20% of their mean size.", "at_the_fault_r2SCAN": {"energy_for_each_cell_of_the_plane_meV": 326.0, "area_of_that_cell_ang2": 7.76, "on_the_coarser_mesh_mJ_per_m2": 669, "expansion_along_the_normal_ang": 0.12, "nearest_inequivalent_atoms": [{"element": "N", "height_ang": -4.95, "neighbours_ang": "3 Ti at 2.118, 3 Ti at 2.127", "bader_charge_e": -1.82}, {"element": "Ti", "height_ang": -3.71, "neighbours_ang": "3 N at 2.109, 3 N at 2.127", "bader_charge_e": 1.82}, {"element": "N", "height_ang": -2.5, "neighbours_ang": "3 Ti at 2.097, 3 Ti at 2.109", "bader_charge_e": -1.85}, {"element": "Ti", "height_ang": -1.31, "neighbours_ang": "3 N at 2.097, 3 N at 2.171", "bader_charge_e": 1.8}, {"element": "N", "height_ang": 0.0, "neighbours_ang": "6 Ti at 2.171", "bader_charge_e": -1.75}]}, "starts_on_the_coarser_mesh_r2SCAN": [{"start": "the ideal structure", "atoms": 28, "energy_mJ_per_m2": 669, "sideways_move_from_the_ideal_ang": 0.0, "ended": "as the one given"}, {"start": "the potential's lowest", "atoms": 28, "energy_mJ_per_m2": 669, "sideways_move_from_the_ideal_ang": 0.0}, {"start": "a shake of the best", "atoms": 28, "energy_mJ_per_m2": 669, "sideways_move_from_the_ideal_ang": 0.0}], "perfect_crystal_r2SCAN": {"space_group": "Fm-3m (225)", "unstrained_cell_to_which_the_indices_refer": {"a_ang": 4.232, "b_ang": 4.232, "c_ang": 4.232, "alpha": 90.0, "beta": 90.0, "gamma": 90.0}, "bulk_modulus_at_fixed_shape_and_sites_GPa": 296, "atoms": [{"element": "N", "neighbours_ang": "6 Ti at 2.116", "bader_charge_e": -1.83}, {"element": "Ti", "neighbours_ang": "6 N at 2.116", "bader_charge_e": 1.83}]}, "structure_r2SCAN": {"space_group": "P6_3/mmc (194)", "cell_ang": [[2.993, 0.0, 0.0], [1.496, 2.592, 0.0], [0.0, 0.0, 34.456]], "atoms_ang": ["Ti 1.496 0.864 -0.106", "N 2.993 1.728 1.118", "Ti 0.000 0.000 2.333", "N 1.496 0.864 3.558", "Ti 2.993 1.728 4.798", "N 0.000 0.000 6.006", "Ti 1.496 0.864 7.194", "N 2.993 1.728 8.508", "Ti 1.496 0.864 9.823", "N 0.000 0.000 11.011", "Ti 2.993 1.728 12.219", "N 1.496 0.864 13.459", "Ti 0.000 0.000 14.684", "N 2.993 1.728 15.899", "Ti 1.496 0.864 17.122", "N 0.000 0.000 18.346", "Ti 2.993 1.728 19.561", "N 1.496 0.864 20.786", "Ti 0.000 0.000 22.026", "N 2.993 1.728 23.234", "Ti 1.496 0.864 24.422", "N 0.000 0.000 25.736", "Ti 1.496 0.864 27.051", "N 2.993 1.728 28.239", "Ti 0.000 0.000 29.447", "N 1.496 0.864 30.687", "Ti 2.993 1.728 31.912", "N 0.000 0.000 33.127"]}, "run_times": ["r²SCAN relaxation of the perfect crystal, in the DFT code (2 atoms): 21 s on 8 vCPUs (AMD EPYC).", "a search of a boundary's structures on the learned potential PET-MAD (28 atoms): 25 s on 16 vCPUs (Intel Xeon).", "r²SCAN relaxation of a fault, with single points of it and of the perfect crystal, in the DFT code (28 atoms): 497 s on 16 vCPUs (AMD EPYC).", "PBEsol search for the perfect crystal's volume, in the DFT code (2 atoms): 8 s on 8 vCPUs (AMD EPYC).", "PBEsol single points on r²SCAN's structures, in the DFT code (28 atoms): 229 s on 16 vCPUs (AMD EPYC).", "RPBE search for the perfect crystal's volume, in the DFT code (2 atoms): 6 s on 8 vCPUs (AMD EPYC).", "RPBE single points on r²SCAN's structures, in the DFT code (28 atoms): 163 s on 16 vCPUs (AMD EPYC).", "LDA search for the perfect crystal's volume, in the DFT code (2 atoms): 5 s on 8 vCPUs (AMD EPYC).", "LDA single points on r²SCAN's structures, in the DFT code (28 atoms): 133 s on 16 vCPUs (AMD EPYC)."]}